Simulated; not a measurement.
{"material": "P6₃/mmc LaSeF(10-10) on P2₁/c ZrO₂(111)", "family": "junctions of semiconductors and insulators", "design": {"substrate": "ZrO2", "film": "LaSeF", "fit": 1}, "method": "One abrupt interface between two stoichiometric slabs in vacuum, at 0 K, with the film strained to the substrate. Indices are on the axes of each space group's standard setting. Each crystal was relaxed beforehand in r²SCAN+rVV10 in VASP. The learned potential PET-MAD ranked its faces and endings, and with D3 chose the arrangement, and but for magnetic metals and some other magnets set the film's thinning and inner displacements and each slab's far face, which DFT holds as they are. r²SCAN+rVV10 in our DFT code (PAW, 480 eV, dipole correction) relaxed up to 6 Å on each side of the interface, and the same atoms of each slab alone, for up to three pairs of endings. The values are those of the pair with the highest work of separation less the cost of its two cuts, which is the potential's less what the bare slabs gain in DFT. Band edges are those of the unstrained bulk crystals in HSE06, plus any spin–orbit shift from r²SCAN in VASP, lined up by the atoms' potentials in each slab's middle, and followed to the interface along any field there.", "check_against_measurements": {"summary": "The valence offsets were compared with published measurements on 103 pairs, whatever face was measured, and the conduction offsets on 40, many of them derived from measured gaps. They were 0.91 and 0.93 eV off (root mean square). Half of the valence offsets were within 0.38 eV, but 19 missed by over 1 eV, and the worst by 3.9 eV. Sorted afterwards, those with a face that is said to be made neutral by a partly filled plane, or with a warning of a field, did no better than predicting no change, and those with a gap of over 6 eV were about 1.2 eV off. The work and the dipole are unchecked. About a fifth of the library was added after this comparison: most of its magnets, ordered alloys and semimetals, every crystal of over 24 atoms, and those with Pr, Nd or a noble gas.", "properties": {"valence offset": {"bar": "missed, with a mean error in a change of 0.92 eV, against a bar of 0.35 and 1.76 for predicting no change", "least_change_taken_as_resolved": "0.95 eV"}, "conduction offset": {"bar": "missed, with a mean error in a change of 0.70 eV, against a bar of 0.35 and 1.42 for predicting no change", "least_change_taken_as_resolved": "0.95 eV"}}}, "warnings": ["Nothing tests how far the two crystals would react in time, or whether this interface could be grown. Other faces, endings or oxygen contents can give very different values."], "caution": "Some of these results are doubtful; see the notes after them.", "substrate": {"formula": "ZrO2", "space_group": "P2_1/c", "lattice_lengths_A": [5.141, 5.22, 5.318], "face": "(111)", "cells_in_the_ending": 1, "outer_planes_before_relaxing": "O₂, O₂ at 0.6 Å, Zr₃ at 1.1 Å, Zr at 1.4 Å", "on_the_relaxed_bare_face": "each element's outermost atom lies at a depth of 0.0 Å for O and 0.9 Å for Zr", "hse06_gap_eV": 5.2, "r2scan_rvv10_gap_without_spin_orbit_coupling_eV": 4.13, "spin_orbit_coupling_included": true, "bare_ionisation_energy_eV": 7.92, "bare_electron_affinity_eV": 2.71}, "film": {"formula": "LaSeF", "space_group": "P6_3/mmc", "lattice_lengths_A": [4.205, 4.205, 8.193], "face": "(10-10)", "cells_in_the_ending": 1, "outer_planes_before_relaxing": "F, La at 1.2 Å, Se₂ at 2.4 Å", "on_the_relaxed_bare_face": "each element's outermost atom lies at a depth of 0.0 Å for F, 1.2 Å for La and 2.4 Å for Se", "note": "The lattice lengths are the unstrained crystal's, and the bare levels the strained film's.", "hse06_gap_eV": 2.45, "r2scan_rvv10_gap_without_spin_orbit_coupling_eV": 2.08, "spin_orbit_coupling_included": true, "bare_ionisation_energy_eV": 5.47, "bare_electron_affinity_eV": 3.02}, "fit": "3 cells of LaSeF(10-10) on 2 of ZrO₂(111), with [0001] along [10-1], in 99.2 Å² and 258 atoms; the film is strained by −0.9% and −3.2% in the plane and +1.6% along its normal", "values": {"valence_offset_eV": 2.31, "conduction_offset_eV": -0.45, "work_of_separation_J_per_m2": 0.84, "shortest_distance_across_A": 2.04, "interface_dipole_eV": -0.14, "alignment": "straddling (type I), with the lower conduction edge in LaSeF and the higher valence edge in LaSeF"}, "standard_errors": {}, "definitions": {"valence_offset_eV": "The film's valence edge less the substrate's.", "conduction_offset_eV": "The film's conduction edge less the substrate's.", "work_of_separation_J_per_m2": "The energy to part the interface into two relaxed slabs, with the film still strained.", "shortest_distance_across_A": "The shortest distance between an atom of the substrate and one of the film.", "interface_dipole_eV": "How far joining raises the film's levels against the substrate's, from where a common vacuum level puts them."}, "search": ["the learned potential PET-MAD, with D3's dispersion, relaxed 32 placings, and has a work of separation of 0.89 J/m² for this one", "ZrO₂ ends, before relaxing and in one cell of its face, in O₂, O₂ at 0.6 Å, Zr₃ at 1.1 Å, Zr at 1.4 Å", "LaSeF ends, before relaxing and in one cell of its face, in F, La at 1.2 Å, Se₂ at 2.4 Å"], "other_endings": [], "bonding": "shortest distance across 2.04 Å (F–Zr, the film's atom first); contacts within 1.17 times their covalent radii and 0.7 Å of both atoms' shortest: F–Zr 3.0 per nm² at 2.04–2.07 Å, La–O 5.0 per nm² at 2.45–2.79 Å", "structure": {"cell_A": [[4.211, 6.769, 0.0], [-10.443, 6.769, 0.0], [0.0, 0.0, 53.76]], "symbols": "O O O O Zr Zr Zr Zr O O O O O O O O Zr Zr Zr Zr O O O O O O O O Zr Zr Zr Zr O O O O O O O O Zr Zr Zr Zr O O O O O O O O Zr Zr Zr Zr O O O O O O O O Zr Zr Zr Zr O O O O O O O O Zr Zr Zr Zr O O O O O O O O Zr Zr Zr Zr O O O O O O O O Zr Zr Zr Zr O O O O O O O O Zr Zr Zr Zr O O O O O O O O Zr Zr Zr Zr O O O O O O O O Zr Zr Zr Zr O O O O O O O O Zr Zr Zr Zr O O O O O O O O Zr Zr Zr Zr O O O O F La Se Se La F La F Se Se La F La F Se Se La F La F Se Se La F La F Se Se La F F La Se Se La F La F Se Se La F La F Se Se La F La F Se Se La F La F Se Se La F F La Se Se La F La F Se Se La F La F Se Se La F La F Se Se La F La F Se Se La F", "substrate_atoms": 168, "positions_from_the_learned_potential_A": [[-4.32, 8.19, 7.07], [-7.26, 8.88, 7.33], [-2.03, 6.33, 7.38], [1.49, 5.47, 7.58], [3.32, 6.47, 8.02], [-7.61, 6.9, 8.08], [-5.36, 9.42, 8.26], [1.76, 3.42, 8.34], [-6.76, 11.07, 8.67], [-0.31, 3.42, 8.72], [-5.66, 7.64, 9.19], [-8.63, 8.32, 9.33], [-0.54, 5.91, 9.86], [3.84, 6.56, 10.06], [1.68, 4.11, 10.29], [-5.33, 9.89, 10.48], [-0.35, 4.11, 10.8], [-6.85, 11.35, 10.92], [-8.92, 7.32, 11.09], [-5.02, 7.77, 11.2], [-0.0, 2.0, 11.53], [-7.02, 7.74, 11.72], [-1.9, 5.33, 11.93], [2.57, 6.01, 12.18], [-7.33, 10.33, 12.65], [0.25, 4.26, 12.9], [-5.08, 8.65, 13.14], [-8.98, 7.6, 13.32], [-7.07, 8.57, 13.68], [-0.05, 2.28, 13.76], [2.12, 5.0, 13.92], [-1.3, 5.48, 14.0], [0.6, 6.45, 14.37], [-6.41, 12.17, 14.54], [1.82, 3.02, 14.78], [-1.04, 3.73, 15.03], [-0.5, 1.24, 15.49], [-6.47, 8.72, 15.74], [-1.36, 6.34, 15.98], [2.07, 5.28, 16.16], [-6.47, 13.03, 16.52], [0.55, 6.74, 16.6], [-4.6, 9.45, 16.76], [-8.03, 9.93, 16.84], [-6.12, 10.91, 17.21], [0.43, 3.08, 17.38], [-4.91, 7.48, 17.62], [-7.77, 8.18, 17.87], [0.11, 5.7, 18.33], [-2.76, 6.4, 18.58], [2.35, 4.03, 18.82], [-4.66, 9.74, 19.0], [0.37, 3.95, 19.36], [-6.17, 11.2, 19.44], [-8.21, 7.14, 19.6], [-4.31, 7.62, 19.68], [0.72, 1.83, 20.05], [-6.3, 7.54, 20.22], [-1.19, 5.16, 20.46], [3.28, 5.87, 20.71], [-6.64, 10.17, 21.17], [0.96, 4.11, 21.45], [-4.37, 8.48, 21.65], [-8.28, 7.41, 21.81], [-6.36, 8.4, 22.15], [0.69, 2.1, 22.23], [2.82, 4.84, 22.45], [-0.58, 5.31, 22.56], [1.28, 6.33, 22.96], [-5.74, 11.98, 23.1], [-7.88, 9.6, 23.26], [-0.3, 3.52, 23.55], [0.36, 1.01, 23.98], [-5.75, 8.49, 24.2], [-0.67, 5.96, 24.73], [2.71, 5.03, 24.75], [-2.72, 6.04, 25.01], [1.28, 6.8, 25.14], [-0.56, 2.35, 25.18], [-7.21, 9.7, 25.24], [-5.42, 10.68, 25.74], [1.36, 2.75, 25.98], [-4.13, 7.3, 26.16], [-6.84, 8.08, 26.52], [-1.21, 1.42, 7.07], [0.07, 8.88, 7.33], [-9.36, 6.33, 7.38], [-5.83, 5.47, 7.58], [-4.01, 6.47, 8.02], [-0.28, 6.9, 8.08], [-2.24, 2.65, 8.26], [-1.36, 10.19, 8.34], [-3.65, 4.3, 8.67], [-3.43, 10.19, 8.72], [1.67, 7.64, 9.19], [-1.3, 8.32, 9.33], [-7.87, 5.91, 9.86], [-3.48, 6.56, 10.06], [-5.65, 4.11, 10.29], [-2.21, 3.12, 10.48], [-3.47, 10.88, 10.8], [-3.73, 4.58, 10.92], [-1.59, 7.32, 11.09], [2.31, 7.77, 11.2], [-3.12, 8.77, 11.53], [0.31, 7.74, 11.72], [-5.02, 12.1, 11.93], [-4.76, 6.01, 12.18], [-4.21, 3.56, 12.65], [-2.87, 11.03, 12.9], [-1.97, 1.88, 13.14], [-1.65, 7.6, 13.32], [0.25, 8.57, 13.68], [-3.17, 9.05, 13.76], [-5.21, 5.0, 13.92], [-4.42, 12.25, 14.0], [-6.72, 6.45, 14.37], [-3.29, 5.4, 14.54], [-1.3, 9.79, 14.78], [-4.16, 10.49, 15.03], [-3.61, 8.01, 15.49], [0.85, 8.72, 15.74], [-8.69, 6.34, 15.98], [-5.26, 5.28, 16.16], [-3.35, 6.26, 16.52], [-6.78, 6.74, 16.6], [-1.49, 2.68, 16.76], [-0.7, 9.93, 16.84], [-3.0, 4.14, 17.21], [-2.69, 9.85, 17.38], [2.42, 7.48, 17.62], [-0.44, 8.18, 17.87], [-7.22, 5.7, 18.33], [-5.87, 13.17, 18.58], [-4.97, 4.03, 18.82], [-1.54, 2.97, 19.0], [-2.75, 10.72, 19.36], [-3.06, 4.43, 19.44], [-0.88, 7.14, 19.6], [-1.19, 0.85, 19.68], [-2.4, 8.6, 20.05], [1.03, 7.54, 20.22], [-4.3, 11.93, 20.46], [-4.05, 5.87, 20.71], [-3.53, 3.39, 21.18], [-2.15, 10.84, 21.44], [-1.25, 1.71, 21.66], [-0.93, 7.41, 21.87], [0.97, 8.43, 22.2], [-2.46, 8.87, 22.27], [-4.55, 4.82, 22.42], [-7.95, 5.3, 22.52], [-6.08, 6.29, 22.82], [-2.58, 5.21, 23.1], [-0.59, 9.6, 23.35], [-3.48, 10.29, 23.53], [-2.87, 7.84, 24.0], [-2.55, 1.89, 24.24], [-7.98, 6.1, 24.54], [-4.65, 5.17, 24.56], [-5.81, 12.72, 25.13], [-6.11, 6.61, 25.05], [-3.83, 9.27, 25.27], [-4.38, 3.01, 25.44], [-2.84, 4.28, 26.22], [-2.07, 9.73, 26.01], [3.11, 7.25, 25.97], [0.27, 8.05, 26.31], [-1.52, 8.89, 46.69], [0.22, 7.76, 45.44], [-2.61, 7.17, 44.29], [-4.65, 3.84, 44.29], [-1.89, 4.38, 43.06], [0.22, 7.76, 43.05], [1.96, 6.64, 41.82], [-0.14, 3.25, 41.8], [-0.84, 6.07, 40.59], [-2.94, 2.69, 40.59], [-3.62, 5.51, 39.37], [-1.52, 8.89, 39.35], [0.22, 7.77, 38.1], [-1.89, 4.38, 38.13], [-2.57, 7.2, 36.89], [-4.68, 3.82, 36.89], [-1.88, 4.38, 35.67], [0.22, 7.76, 35.65], [1.96, 6.64, 34.4], [-0.15, 3.25, 34.43], [-0.85, 6.09, 33.23], [-2.95, 2.67, 33.19], [-3.64, 5.53, 31.99], [-1.53, 8.87, 31.9], [0.21, 7.72, 30.64], [-1.87, 4.42, 30.86], [0.92, 4.96, 29.29], [-1.22, 1.5, 29.7], [-1.99, 4.31, 28.48], [-0.72, 2.88, 27.19], [-5.0, 11.14, 46.69], [-3.26, 10.02, 45.44], [-6.09, 9.42, 44.29], [-8.13, 6.1, 44.29], [-5.37, 6.64, 43.06], [-3.26, 10.02, 43.05], [-1.52, 8.89, 41.82], [-3.63, 5.51, 41.8], [-4.32, 8.33, 40.59], [-6.42, 4.94, 40.59], [-7.11, 7.77, 39.37], [-5.0, 11.15, 39.35], [-3.26, 10.02, 38.1], [-5.37, 6.63, 38.13], [-6.05, 9.46, 36.89], [-8.16, 6.07, 36.89], [-5.37, 6.64, 35.67], [-3.26, 10.02, 35.65], [-1.52, 8.9, 34.4], [-3.63, 5.51, 34.43], [-4.3, 8.34, 33.23], [-6.42, 4.94, 33.18], [-7.1, 7.82, 31.96], [-5.02, 11.11, 31.96], [-3.24, 10.07, 30.67], [-5.28, 6.76, 30.78], [-2.49, 7.22, 29.31], [-4.71, 3.84, 29.45], [-5.34, 6.94, 28.33], [-6.18, 5.47, 26.78], [1.96, 6.63, 46.69], [-6.74, 12.27, 45.44], [0.87, 4.91, 44.29], [-1.17, 1.58, 44.29], [-8.85, 8.89, 43.06], [-6.74, 12.27, 43.05], [-5.0, 11.15, 41.82], [-7.11, 7.76, 41.8], [-7.8, 10.58, 40.59], [-9.9, 7.2, 40.59], [-0.14, 3.26, 39.37], [1.96, 6.63, 39.35], [-6.74, 12.28, 38.1], [-8.85, 8.89, 38.13], [0.91, 4.95, 36.89], [-1.2, 1.56, 36.89], [-8.85, 8.9, 35.67], [-6.74, 12.28, 35.65], [-5.0, 11.15, 34.4], [-7.11, 7.76, 34.43], [-7.79, 10.59, 33.23], [-9.91, 7.19, 33.19], [-0.1, 3.24, 31.97], [1.89, 6.52, 31.96], [-6.77, 12.26, 30.69], [-8.79, 8.96, 30.71], [-6.03, 9.61, 29.37], [-8.09, 6.09, 29.67], [-8.92, 8.64, 28.19], [-9.25, 6.63, 26.92]], "relaxed_positions_A": [[-4.32, 8.19, 7.07], [-7.26, 8.88, 7.33], [-2.03, 6.33, 7.38], [1.49, 5.47, 7.58], [3.32, 6.47, 8.02], [-7.61, 6.9, 8.08], [-5.36, 9.42, 8.26], [1.76, 3.42, 8.34], [-6.76, 11.07, 8.67], [-0.31, 3.42, 8.72], [-5.66, 7.64, 9.19], [-8.63, 8.32, 9.33], [-0.54, 5.91, 9.86], [3.84, 6.56, 10.06], [1.68, 4.11, 10.29], [-5.33, 9.89, 10.48], [-0.35, 4.11, 10.8], [-6.85, 11.35, 10.92], [-8.92, 7.32, 11.09], [-5.02, 7.77, 11.2], [-0.0, 2.0, 11.53], [-7.02, 7.74, 11.72], [-1.9, 5.33, 11.93], [2.57, 6.01, 12.18], [-7.33, 10.33, 12.65], [0.25, 4.26, 12.9], [-5.08, 8.65, 13.14], [-8.98, 7.6, 13.32], [-7.07, 8.57, 13.68], [-0.05, 2.28, 13.76], [2.12, 5.0, 13.92], [-1.3, 5.48, 14.0], [0.6, 6.45, 14.37], [-6.41, 12.17, 14.54], [1.82, 3.02, 14.78], [-1.04, 3.73, 15.03], [-0.5, 1.24, 15.49], [-6.47, 8.72, 15.74], [-1.36, 6.34, 15.98], [2.07, 5.28, 16.16], [-6.47, 13.03, 16.52], [0.55, 6.74, 16.6], [-4.6, 9.45, 16.76], [-8.03, 9.93, 16.84], [-6.12, 10.91, 17.21], [0.43, 3.08, 17.38], [-4.91, 7.48, 17.62], [-7.77, 8.18, 17.87], [0.11, 5.7, 18.33], [-2.76, 6.4, 18.58], [2.35, 4.03, 18.82], [-4.66, 9.74, 19.0], [0.37, 3.95, 19.36], [-6.17, 11.2, 19.44], [-8.21, 7.14, 19.6], [-4.31, 7.62, 19.68], [0.72, 1.83, 20.05], [-6.3, 7.54, 20.22], [-1.19, 5.16, 20.46], [3.28, 5.87, 20.71], [-6.63, 10.17, 21.16], [0.96, 4.12, 21.44], [-4.37, 8.48, 21.64], [-8.28, 7.42, 21.8], [-6.36, 8.4, 22.15], [0.68, 2.1, 22.24], [2.82, 4.84, 22.46], [-0.59, 5.31, 22.57], [1.29, 6.33, 22.95], [-5.73, 11.99, 23.08], [-7.88, 9.6, 23.25], [-0.31, 3.52, 23.55], [0.38, 1.03, 23.98], [-5.75, 8.5, 24.19], [-0.67, 5.97, 24.7], [2.72, 5.03, 24.73], [-2.73, 6.04, 25.01], [1.28, 6.79, 25.13], [-0.56, 2.35, 25.2], [-7.21, 9.7, 25.25], [-5.42, 10.69, 25.72], [1.35, 2.78, 25.97], [-4.13, 7.29, 26.14], [-6.83, 8.08, 26.5], [-1.21, 1.42, 7.07], [0.07, 8.88, 7.33], [-9.36, 6.33, 7.38], [-5.83, 5.47, 7.58], [-4.01, 6.47, 8.02], [-0.28, 6.9, 8.08], [-2.24, 2.65, 8.26], [-1.36, 10.19, 8.34], [-3.65, 4.3, 8.67], [-3.43, 10.19, 8.72], [1.67, 7.64, 9.19], [-1.3, 8.32, 9.33], [-7.87, 5.91, 9.86], [-3.48, 6.56, 10.06], [-5.65, 4.11, 10.29], [-2.21, 3.12, 10.48], [-3.47, 10.88, 10.8], [-3.73, 4.58, 10.92], [-1.59, 7.32, 11.09], [2.31, 7.77, 11.2], [-3.12, 8.77, 11.53], [0.31, 7.74, 11.72], [-5.02, 12.1, 11.93], [-4.76, 6.01, 12.18], [-4.21, 3.56, 12.65], [-2.87, 11.03, 12.9], [-1.97, 1.88, 13.14], [-1.65, 7.6, 13.32], [0.25, 8.57, 13.68], [-3.17, 9.05, 13.76], [-5.21, 5.0, 13.92], [-4.42, 12.25, 14.0], [-6.72, 6.45, 14.37], [-3.29, 5.4, 14.54], [-1.3, 9.79, 14.78], [-4.16, 10.49, 15.03], [-3.61, 8.01, 15.49], [0.85, 8.72, 15.74], [-8.69, 6.34, 15.98], [-5.26, 5.28, 16.16], [-3.35, 6.26, 16.52], [-6.78, 6.74, 16.6], [-1.49, 2.68, 16.76], [-0.7, 9.93, 16.84], [-3.0, 4.14, 17.21], [-2.69, 9.85, 17.38], [2.42, 7.48, 17.62], [-0.44, 8.18, 17.87], [-7.22, 5.7, 18.33], [-5.87, 13.17, 18.58], [-4.97, 4.03, 18.82], [-1.54, 2.97, 19.0], [-2.75, 10.72, 19.36], [-3.06, 4.43, 19.44], [-0.88, 7.14, 19.6], [-1.19, 0.85, 19.68], [-2.4, 8.6, 20.05], [1.03, 7.54, 20.22], [-4.3, 11.93, 20.46], [-4.05, 5.87, 20.71], [-3.52, 3.39, 21.17], [-2.15, 10.85, 21.42], [-1.25, 1.71, 21.66], [-0.93, 7.41, 21.86], [0.97, 8.43, 22.2], [-2.46, 8.87, 22.28], [-4.54, 4.82, 22.43], [-7.95, 5.3, 22.53], [-6.07, 6.29, 22.82], [-2.59, 5.22, 23.09], [-0.59, 9.61, 23.33], [-3.48, 10.29, 23.52], [-2.88, 7.84, 23.98], [-2.56, 1.9, 24.23], [-7.97, 6.1, 24.54], [-4.64, 5.16, 24.56], [-5.79, 12.73, 25.14], [-6.11, 6.62, 25.07], [-3.83, 9.27, 25.28], [-4.35, 3.0, 25.44], [-2.81, 4.27, 26.19], [-2.06, 9.72, 25.96], [3.11, 7.25, 25.95], [0.27, 8.04, 26.3], [-1.53, 8.88, 46.73], [0.21, 7.75, 45.49], [-2.62, 7.16, 44.33], [-4.65, 3.83, 44.33], [-1.89, 4.37, 43.11], [0.21, 7.75, 43.1], [1.95, 6.63, 41.86], [-0.15, 3.24, 41.85], [-0.84, 6.06, 40.63], [-2.95, 2.68, 40.63], [-3.63, 5.5, 39.42], [-1.53, 8.88, 39.39], [0.22, 7.76, 38.15], [-1.89, 4.37, 38.17], [-2.58, 7.19, 36.93], [-4.68, 3.81, 36.93], [-1.89, 4.37, 35.71], [0.21, 7.75, 35.69], [1.96, 6.63, 34.45], [-0.15, 3.24, 34.47], [-0.85, 6.08, 33.25], [-2.95, 2.66, 33.21], [-3.64, 5.52, 32.03], [-1.54, 8.86, 31.93], [0.2, 7.71, 30.72], [-1.86, 4.42, 30.88], [0.94, 4.95, 29.28], [-1.23, 1.49, 29.7], [-1.96, 4.31, 28.52], [-0.72, 2.87, 27.19], [-5.01, 11.13, 46.73], [-3.27, 10.01, 45.49], [-6.1, 9.41, 44.33], [-8.13, 6.09, 44.33], [-5.38, 6.63, 43.11], [-3.27, 10.0, 43.1], [-1.53, 8.88, 41.86], [-3.63, 5.49, 41.85], [-4.32, 8.32, 40.63], [-6.43, 4.93, 40.63], [-7.11, 7.76, 39.42], [-5.01, 11.14, 39.39], [-3.27, 10.01, 38.15], [-5.37, 6.62, 38.17], [-6.06, 9.45, 36.93], [-8.17, 6.06, 36.93], [-5.37, 6.63, 35.71], [-3.27, 10.01, 35.69], [-1.53, 8.89, 34.45], [-3.63, 5.49, 34.47], [-4.3, 8.33, 33.25], [-6.42, 4.93, 33.21], [-7.11, 7.79, 32.0], [-5.03, 11.1, 31.99], [-3.26, 10.05, 30.74], [-5.29, 6.75, 30.81], [-2.49, 7.22, 29.31], [-4.72, 3.84, 29.44], [-5.35, 6.88, 28.39], [-6.18, 5.46, 26.77], [1.95, 6.62, 46.73], [-6.75, 12.26, 45.49], [0.86, 4.9, 44.33], [-1.17, 1.57, 44.33], [-8.86, 8.88, 43.11], [-6.75, 12.26, 43.1], [-5.01, 11.14, 41.86], [-7.11, 7.75, 41.85], [-7.8, 10.57, 40.63], [-9.91, 7.19, 40.63], [-0.15, 3.24, 39.42], [1.95, 6.62, 39.39], [-6.75, 12.27, 38.15], [-8.86, 8.88, 38.17], [0.9, 4.93, 36.93], [-1.2, 1.55, 36.93], [-8.85, 8.89, 35.71], [-6.75, 12.26, 35.69], [-5.01, 11.14, 34.45], [-7.12, 7.75, 34.47], [-7.79, 10.57, 33.25], [-9.91, 7.18, 33.22], [-0.11, 3.23, 32.01], [1.88, 6.52, 31.99], [-6.77, 12.25, 30.76], [-8.81, 8.95, 30.74], [-6.04, 9.59, 29.38], [-8.11, 6.07, 29.66], [-8.92, 8.66, 28.25], [-9.25, 6.67, 26.9]], "largest_force_eV_per_A": 0.05}, "notes_on_the_results": {"warnings": ["The joined cell has rearranged, moving an atom of F in LaSeF by 2.6 Å, and another search could end elsewhere.", "The crystals have begun to react or mix, and the values include that. These atoms have lost at least half of their shortest bonds to their own crystal, and are bonded to the other: 2 F of LaSeF (from La to Zr)."]}, "run_times": ["structure search with the learned potential PET-MAD and D3 (258 atoms): 747 s on 16 vCPUs (AMD EPYC).", "r²SCAN+rVV10 potentials and edges of a bulk crystal in our DFT code, 2 runs (6 to 12 atoms): 6 s each on 16 vCPUs (AMD EPYC).", "HSE06 band edges of a bulk crystal in our DFT code, 2 runs (6 to 12 atoms): 7 to 10 s each on 16 vCPUs (AMD EPYC).", "r²SCAN+rVV10 relaxation of a slab in our DFT code, 3 runs (90 to 258 atoms): 86 to 1,400 s each on 16 vCPUs (Intel Xeon).", "r²SCAN+rVV10 single point of a slab in our DFT code (258 atoms): 399 s on 60 vCPUs (Intel Xeon).", "r²SCAN+rVV10 single point of a slab in our DFT code, 2 runs (90 to 168 atoms): 80 to 183 s each on 16 vCPUs (Intel Xeon)."]}